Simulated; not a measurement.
{"formula": "Sr3CaNb2O9", "space_group": "P2_1/c", "property": "elastic stiffness", "method": {"name": "r²SCAN, from the stresses under strains of about 1% with the atoms relaxed, at 0 K", "program": "dft", "known_error": "In our tests of r²SCAN on semiconductors and insulators without moments, the bulk modulus was typically 6% from the measured one (167 crystals), and the shear modulus 4%, mostly too high (57)."}, "notes": ["The constants are the independent ones, in Voigt's notation, with x along a and y in the plane of a and b.", "The first three moduli are a polycrystal's, as Hill's means of Reuss's and Voigt's bounds, and they give the sound speeds and the Debye temperature. The hydrostatic bulk modulus is a single crystal's, in the limit of zero pressure. The minimum conductivity is Cahill's estimate of what vibrations alone would carry in the same solid fully disordered, at high temperature, and isn't the crystal's.", "An elastically stable crystal can still have unstable vibrations.", "The remaining notes are on the crystal's structure and ground state.", "In a wide-gap oxide of Ti, V, Nb, Ta, Mo or W, the gap in r²SCAN is typically 0 to 15% below the measured edge of absorption, by our tests."], "values": {"bulk_modulus_GPa": 131, "shear_modulus_GPa": 68.9, "young_modulus_GPa": 176, "poisson_ratio": 0.28, "elastically_stable": true, "elastic_constants_GPa": {"C11": 207, "C12": 94.4, "C13": 83.8, "C22": 209, "C23": 87.8, "C33": 234, "C44": 73.9, "C55": 70.6, "C66": 75.1, "C15": 3.4, "C25": 10.7, "C35": 0.9, "C46": -3.4}, "density_g_per_cm3": 5.09, "hydrostatic_bulk_modulus_GPa": 131, "bulk_modulus_bounds_GPa": [131, 131], "shear_modulus_bounds_GPa": [68.4, 69.5], "universal_anisotropy_index": 0.08, "bulk_over_shear_modulus": 1.9, "young_moduli_along_x_y_z_GPa": [154, 152, 185], "linear_compressibilities_along_x_y_z_per_TPa": [2.71, 2.61, 2.33], "longitudinal_sound_speed_km_per_s": 6.62, "transverse_sound_speed_km_per_s": 3.68, "mean_sound_speed_km_per_s": 4.1, "debye_temperature_K": 509, "minimum_lattice_thermal_conductivity_W_per_m_K": 1.4}, "structure": {"cell": {"a": 14.235, "b": 5.816, "c": 9.972, "beta": 90.26}, "sites": [["Sr", "4e", 0.0863, 0.0376, 0.3362], ["Sr", "4e", 0.2523, 0.5334, 0.5088], ["Sr", "4e", 0.4077, 0.034, 0.667], ["Ca", "2a", 0, 0, 0], ["Ca", "2b", 0.5, 0, 0], ["Nb", "4e", 0.1627, 0.5057, 0.172], ["Nb", "4e", 0.3366, 0.0031, 0.3388], ["O", "4e", 0.0648, 0.1875, 0.6042], ["O", "4e", 0.0927, 0.7212, 0.6353], ["O", "4e", 0.1197, 0.0245, 0.8529], ["O", "4e", 0.2268, 0.5152, 0.9878], ["O", "4e", 0.2507, 0.2156, 0.2202], ["O", "4e", 0.2728, 0.7244, 0.2435], ["O", "4e", 0.3794, 0.2287, 0.9325], ["O", "4e", 0.4037, 0.6998, 0.9557], ["O", "4e", 0.435, 0.0211, 0.21]], "relaxed_in": "r²SCAN", "starting_structure": "a guess, made by putting other elements into another crystal's structure, and relaxing or resizing it with learned potentials"}, "ground_state": {"method": "r²SCAN", "program": "dft", "energy_above_hull_meV_per_atom": 0, "magnetic_order": "none"}, "run_times": {"this_property": ["r²SCAN relaxation in a fixed cell for the elastic constants, 9 runs (60 atoms, 24 k-points): from 35 s (3 steps) to 85 s (6 steps) on 16 vCPUs (Intel Xeon), summing to 10 min."]}}